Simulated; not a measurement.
{"property": "nucleation of a metal on a surface: a small cluster, flat against heaped", "metal": "Au", "atoms": 2, "substrate": "Ti(0001)", "series": ["Au clusters on Ti(0001), by the number of atoms", "Clusters of 2 atoms on Ti(0001), by the metal", "Clusters of 2 Au atoms, by the substrate"], "slab": "The slab was cut from the bulk crystal, and its lowest 32 atoms are held. Its cell has 64 atoms.", "method": "Plane-wave PAW DFT, with a dipole correction, a 3×3 k-mesh and 0.15 eV of Gaussian smearing, from which the energies are extrapolated to none. PBEsol (cutoff 420 eV) chose the structures. r²SCAN+rVV10 (450 eV) and RPBE (420 eV) relaxed those again wherever they give a value, with no wider search. Each of these has its own lattice constant, with r²SCAN+rVV10's c/a. In the DFT code each final energy had a search for lower electronic states with collinear spins, which doesn't try every magnetic order. There is no spin–orbit, zero-point or thermal term, and no vibrations were calculated. The free atom is in each method's lowest state, which needn't be the real atom's.", "search": "The learned potentials PET-MAD-S v1.6.0 and PET-OMat-S v1.0.0 (with D3) relaxed 200 random, grown and altered starts, and any that split or came within 4.3 Å of its periodic image was dropped. PBEsol at 420 eV on a 2×2 k-mesh shifted off Γ began to relax 5 of their low structures, and went on with 3, of which 2 had the full settings. A potential also chose some of the relaxations' steps, but every structure here ends on DFT's own forces (at most 0.06 eV/Å, or 0.08 in the other relaxed methods).", "definitions": "A cluster is heaped if an atom sits on top of others, or stands over 1.2 Å above one and clearly further from the slab, so an upright one counts. Any other is called flat, and can be tilted, puckered or even three-dimensional. Either may be a saddle. One under which a bond of the slab has parted counts apart, as reacted. Reactions, alloying and defects weren't searched for. But for their difference, the energies are of the lower of flat and heaped, and a positive binding is a gain.", "known_errors": "This method missed our own marks against measurements. In r²SCAN+rVV10, dimers' binding on metals had a median error of 47% (0.09 eV; always guessing the measured median gives 34%), too strong in 6 of 14, with the right sign in 10 of 11 changes over 0.1 eV. Lone atoms' binding, nearly all on metals, had a median error of 26% (0.53 eV; always guessing the measured median gives 15%), too strong in 21 of 26, with the right sign in 48 of 62 changes over 0.1 eV. Whether the flat cluster of six is the lower gave the observed wetting in 50 of 59 pairs, and wrongly said 'wets' in 9 and 'does not wet' in 0, while guessing that metals alone are wetted gets 50. No nitride, silica or passivated face was among these. A search of twice the effort from another seed, on 25 random pairs of this sort, ended over 0.1 eV lower for 8 of 129 structures and as much higher for 1 (by at most 1.2 eV, or 11% of that one's binding against free atoms). It found 6 forms that the first hadn't, and missed 3. With a denser mesh (and a metal one layer thicker) or a wider sheet, the binding per atom of 12 clusters of four against free atoms moved by at most 0.09 eV (2%). Heaped less flat moved by at most 0.11 eV (10% of its mean size), but for one case whose new search missed the lowest heap, by 2.0 eV.", "doubts": ["Some of these results are doubtful; see the notes after them."], "energies_eV": {"binding per atom, against lone adatoms": {"PBEsol": -0.03, "r²SCAN+rVV10": 0.06, "RPBE": -0.02}, "binding of the last atom, against a lone adatom": {"PBEsol": -0.06, "r²SCAN+rVV10": 0.12, "RPBE": -0.05}, "energy per atom over the bulk metal": {"PBEsol": -0.93, "r²SCAN+rVV10": -0.67, "RPBE": -1.16}, "binding per atom, against free atoms": {"PBEsol": 4.67, "r²SCAN+rVV10": 4.49, "RPBE": 3.62}}, "agreement_on_the_sign": {"binding per atom, against lone adatoms": "too close to tell, as a value is within 0.04 eV of zero"}, "forms_not_found": {"heaped": "The potentials' search gave no heaped structure, so DFT tried none."}, "structures_in_PBEsol": {"surface_cell_ang": [[11.6, 0.0], [5.8, 10.05]], "flat": {"shape": "a line", "raised_atoms": 0, "distances_between_neighbours_ang": [3.02], "each_atom's_nearest_in_the_slab_ang": ["Ti 2.60, Ti 2.61, Ti 2.62", "Ti 2.60, Ti 2.61, Ti 2.62"], "heights_over_the_clean_slab's_highest_atom_but_H_ang": [1.94, 1.94], "largest_move_of_a_slab_atom_but_H_ang": 0.09, "atoms'_Hirshfeld_moments_muB": [0.0, 0.0], "moment_of_the_cell_muB": 13.7, "work_function_eV": 4.38, "binding_within_the_cluster_lifted_off_and_frozen_eV": 1.76, "binding_of_that_frozen_cluster_to_the_slab_eV": 7.57, "distance_to_its_periodic_image_ang": 8.6, "atoms_from_its_middle_ang": ["Au -1.51 0.00 0.00", "Au 1.51 0.00 0.00"], "nearest_slab_atoms_ang": ["Ti -1.46 -1.73 -1.95", "Ti 1.47 -1.73 -1.95", "Ti -2.97 0.90 -1.97", "Ti 2.98 0.90 -1.97", "Ti 0.00 0.89 -1.95"]}}, "lone_adatom": {"binding_against_the_free_atom_eV": {"PBEsol": 4.69, "r²SCAN+rVV10": 4.43, "RPBE": 3.64}, "in_PBEsol": {"each_atom's_nearest_in_the_slab_ang": ["Ti 2.60, Ti 2.60, Ti 2.60"], "heights_over_the_clean_slab's_highest_atom_but_H_ang": [1.9], "largest_move_of_a_slab_atom_but_H_ang": 0.09, "atoms'_Hirshfeld_moments_muB": [0.0], "moment_of_the_cell_muB": 14.5, "work_function_eV": 4.42}}, "free_atom's_unpaired_electrons": {"PBEsol": 1.0, "r²SCAN+rVV10": 1.0, "RPBE": 1.0}, "bulk_metal_cohesive_energy_eV": {"PBEsol": 3.73, "r²SCAN+rVV10": 3.82, "RPBE": 2.46}, "clean_slab_in_PBEsol": {"work_function_eV": 4.47}, "notes_on_the_results": {"doubts": ["The program questioned the state or energy of the lone adatom in PBEsol (unconfirmed_state), the flat cluster in PBEsol (unconfirmed_state) and the clean slab in PBEsol (unconfirmed_state).", "The clean slab is magnetic in PBEsol, r²SCAN+rVV10 and RPBE, which may be an artefact, and the energies there include whatever of that magnetism the metal quenches."]}, "run_times": ["search for a cluster's structures on the learned potential PET-MAD-S v1.6.0, 2 runs (65 to 66 atoms): 87 to 305 s each on 8 vCPUs (Intel Xeon).", "search for a cluster's structures on the learned potential PET-OMat-S v1.0.0, 2 runs (65 to 66 atoms): 62 to 224 s each on 8 vCPUs (Intel Xeon).", "PBEsol points of a first look at a cluster (first steps chosen on PET-MAD-S v1.6.0, corrected to them), in the DFT code, 4 runs (65 to 66 atoms): 168 to 490 s each on 8 vCPUs (AMD EPYC, AMD EPYC 9755).", "PBEsol points of a first look at a cluster (first steps chosen on PET-OMat-S v1.0.0, corrected to them), in the DFT code, 5 runs (65 to 66 atoms): 151 to 477 s each on 8 vCPUs (AMD EPYC, AMD EPYC 9755, Intel Xeon).", "PBEsol points that relax a cluster, with the search for lower states (first steps chosen on PET-OMat-S v1.0.0, corrected to them), in the DFT code, 3 runs (65 to 66 atoms): 1,446 to 1,765 s each on 16 vCPUs (AMD EPYC, Intel Xeon).", "r²SCAN+rVV10 points that relax a cluster, with the search for lower states (first steps chosen on PET-OMat-S v1.0.0, corrected to them), in the DFT code, 2 runs (65 to 66 atoms): 693 to 1,119 s each on 16 vCPUs (AMD EPYC, Intel Xeon).", "RPBE points that relax a cluster, with the search for lower states (first steps chosen on PET-OMat-S v1.0.0, corrected to them), in the DFT code, 2 runs (65 to 66 atoms): 747 to 824 s each on 16 vCPUs (AMD EPYC, Intel Xeon 6975P-C).", "PBEsol single points of a cluster lifted off its slab, with the search for lower states, in the DFT code (2 atoms): 14 s on 8 vCPUs (AMD EPYC 9755).", "r²SCAN+rVV10 relaxation of a bulk metal in the DFT code, 2 runs (1 to 2 atoms): 8 to 12 s each on 8 vCPUs (AMD EPYC).", "r²SCAN+rVV10 relaxation of a clean slab (64 atoms): 1,666 s on 16 vCPUs (AMD EPYC).", "PBEsol relaxation of a bulk metal in the DFT code, 2 runs (1 to 2 atoms): 7 to 9 s each on 8 vCPUs (AMD EPYC).", "PBEsol relaxation of a clean slab, 2 runs (64 atoms): 190 to 1,103 s each on 16 vCPUs (AMD EPYC).", "test of whether clusters break a slab's bonds, on the learned potential PET-MAD-S v1.6.0 (68 atoms): 110 s on 4 vCPUs (AMD EPYC).", "test of whether clusters break a slab's bonds, on the learned potential PET-OMat-S v1.0.0 (68 atoms): 103 s on 4 vCPUs (AMD EPYC).", "PBEsol points that relax a cluster (first steps chosen on PET-MAD-S v1.6.0, corrected to them), in the DFT code (65 atoms): 162 s on 8 vCPUs (AMD EPYC).", "PBEsol points that relax a cluster, with the search for lower states (first steps chosen on PET-MAD-S v1.6.0, corrected to them), in the DFT code (65 atoms): 1,396 s on 16 vCPUs (AMD EPYC).", "RPBE relaxation of a bulk metal in the DFT code, 2 runs (1 to 2 atoms): 7 to 9 s each on 8 vCPUs (AMD EPYC).", "RPBE relaxation of a clean slab, 2 runs (64 atoms): 91 to 288 s each on 16 vCPUs (AMD EPYC).", "PBEsol single point of a clean slab, with the search for lower states, in the DFT code (64 atoms): 1,028 s on 16 vCPUs (AMD EPYC).", "PBEsol states of a free atom in the DFT code (1 atoms): 10 s on 8 vCPUs (AMD EPYC).", "r²SCAN+rVV10 single point of a clean slab, with the search for lower states, in the DFT code (64 atoms): 422 s on 16 vCPUs (AMD EPYC).", "r²SCAN+rVV10 states of a free atom in the DFT code (1 atoms): 21 s on 8 vCPUs (AMD EPYC).", "RPBE single point of a clean slab, with the search for lower states, in the DFT code (64 atoms): 314 s on 16 vCPUs (AMD EPYC).", "RPBE states of a free atom in the DFT code (1 atoms): 9 s on 8 vCPUs (AMD EPYC)."]}